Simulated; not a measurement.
{"formula": "Sr3NF3", "space_group": "Pm-3m", "property": "phonon spectrum", "method": {"name": "harmonic phonons by finite displacements in r²SCAN", "program": "The DFT code for the forces and phonopy 4.13 for the interpolation, with our own scripts for the force constants and sums", "known_error": "In our tests of r²SCAN on insulators without moments, the highest optical frequency at Γ, without any longitudinal shift, was typically 1.3% from the measured one (91 crystals) and the entropy at 298 K 1.2% (62), with nine in ten within about 6 and 4%, but one soft polar mode was 30% too low."}, "notes": ["The force constants are from frozen waves at 10 distinct wavevectors, on a superlattice that is at least 20 Å across.", "The LO–TO splitting is from Born charges and ε∞ found by perturbation theory with r²SCAN.", "The optical frequencies at Γ are without the shift of the longitudinal modes.", "The sums over the modes are given whether or not the crystal survives to each temperature, and leave out anharmonicity and thermal expansion.", "An instability between the calculated wavevectors could be missed, as could a weak one to a uniform strain.", "The Debye temperature is that of a Debye spectrum with the same mean frequency, and can lie far from the usual one, which rests on the sound waves.", "The dispersion's lines are in the reciprocal axes of the conventional cell, and run from Γ up to the wave that doubles the primitive cell. A point with * is interpolated, which is least sure for the lowest branches, and can make a real mode imaginary. At ζ = 0 the longitudinal modes have their shift for that direction.", "The remaining notes are on the crystal's structure and ground state.", "The gap in r²SCAN is typically 20 to 30% too narrow, by our tests."], "values": {"has_imaginary_modes": false, "highest_frequency_cm-1": 449, "optical_frequencies_at_gamma_cm-1": [83, 83, 83, 128, 128, 128, 182, 182, 182, 206, 206, 206, 211, 211, 211, 290, 290, 290], "highest_longitudinal_frequency_at_gamma_cm-1": 448, "frequencies_at_zone_boundary_cm-1": {"M": [59, 103, 103, 113, 133, 135, 135, 140, 142, 153, 200, 215, 215, 219, 222, 227, 227, 303, 305, 439, 439], "X": [60, 60, 89, 89, 111, 121, 147, 147, 168, 169, 169, 178, 209, 209, 216, 216, 243, 295, 295, 313, 449], "R": [63, 63, 63, 113, 113, 135, 135, 186, 186, 186, 197, 221, 221, 221, 233, 233, 233, 248, 438, 438, 438]}, "dispersion_cm-1": {"(ζ, 0, 0)": {"ζ = 0": [0, 0, 0, 83, 83, 83, 128, 128, 129, 182, 182, 186, 206, 206, 211, 211, 211, 261, 290, 290, 448], "ζ = 1/8*": [23, 23, 46, 85, 85, 90, 130, 130, 133, 181, 181, 187, 207, 207, 212, 212, 217, 270, 291, 291, 448], "ζ = 1/4": [42, 42, 83, 88, 88, 104, 135, 135, 143, 178, 178, 187, 208, 208, 213, 213, 229, 289, 292, 292, 449], "ζ = 3/8*": [55, 55, 89, 89, 105, 116, 142, 142, 158, 172, 172, 184, 209, 209, 215, 215, 239, 294, 294, 306, 449], "ζ = 1/2": [60, 60, 89, 89, 111, 121, 147, 147, 168, 169, 169, 178, 209, 209, 216, 216, 243, 295, 295, 313, 449]}, "(ζ, ζ, 0)": {"ζ = 0": [0, 0, 0, 83, 83, 83, 128, 128, 129, 182, 182, 186, 206, 206, 211, 211, 211, 261, 290, 290, 448], "ζ = 1/8*": [33, 41, 58, 86, 86, 97, 128, 131, 140, 178, 180, 190, 208, 209, 212, 214, 218, 266, 291, 314, 444], "ζ = 1/4": [63, 65, 94, 94, 98, 122, 125, 137, 166, 168, 173, 199, 212, 213, 215, 219, 227, 280, 296, 374, 445], "ζ = 3/8*": [65, 89, 100, 110, 122, 124, 138, 140, 149, 160, 193, 211, 214, 214, 220, 225, 228, 297, 301, 423, 443], "ζ = 1/2": [59, 103, 103, 113, 133, 135, 135, 140, 142, 153, 200, 215, 215, 219, 222, 227, 227, 303, 305, 439, 439]}, "(ζ, ζ, ζ)": {"ζ = 0": [0, 0, 0, 83, 83, 83, 128, 128, 129, 182, 182, 186, 206, 206, 211, 211, 211, 261, 290, 290, 448], "ζ = 1/8*": [44, 44, 69, 81, 98, 98, 130, 130, 145, 177, 177, 194, 210, 210, 212, 218, 218, 261, 316, 316, 441], "ζ = 1/4": [68, 68, 75, 118, 118, 123, 137, 137, 164, 164, 181, 209, 216, 217, 217, 224, 224, 254, 378, 378, 443], "ζ = 3/8*": [67, 69, 69, 116, 116, 138, 138, 162, 176, 176, 203, 219, 221, 221, 225, 230, 230, 248, 422, 422, 442], "ζ = 1/2": [63, 63, 63, 113, 113, 135, 135, 186, 186, 186, 197, 221, 221, 221, 233, 233, 233, 248, 438, 438, 438]}}, "density_of_states": {"bin_width_cm-1": 25, "percent_of_modes": [0, 1, 8, 8, 9, 12, 10, 5, 22, 6, 3, 2, 2, 1, 1, 1, 1, 6]}, "mean_frequency_cm-1": 195, "mean_frequency_by_element_cm-1": {"Sr": 135, "N": 365, "F": 198}, "debye_temperature_of_the_mean_frequency_K": 374, "widest_gap_cm-1": 0, "zero_point_energy_meV_per_atom": 36.2, "vibrational_free_energy_meV_per_atom": {"50 K": 36, "100 K": 33, "200 K": 16, "298 K": -11, "600 K": -136, "1000 K": -361}, "vibrational_entropy_J_per_K_mol_atoms": {"50 K": 2.7, "100 K": 9.7, "200 K": 22.1, "298 K": 30.8, "600 K": 47.5, "1000 K": 60.0}, "isochoric_heat_capacity_J_per_K_mol_atoms": {"50 K": 6.0, "100 K": 14.2, "200 K": 20.8, "298 K": 22.9, "600 K": 24.4, "1000 K": 24.7}, "isochoric_specific_heat_at_298_K_J_per_g_K": 0.479, "mean_on_site_force_constant_N_per_m": {"Sr": 112, "N": 115, "F": 48}, "rms_displacement_along_one_axis_at_298_K_Å": {"Sr": 0.092, "N": 0.084, "F": 0.124}, "rms_displacement_along_one_axis_at_0_K_Å": {"Sr": 0.042, "N": 0.06, "F": 0.071}}, "structure": {"cell": {"a": 5.144}, "sites": [["Sr", "3c", 0, 0.5, 0.5], ["N", "1b", 0.5, 0.5, 0.5], ["F", "3d", 0.5, 0, 0]], "relaxed_in": "r²SCAN", "starting_structure": "a guess, made by putting other elements into another crystal's structure, and relaxing or resizing it with learned potentials"}, "ground_state": {"method": "r²SCAN", "program": "dft", "energy_above_hull_meV_per_atom": 86, "magnetic_order": "none"}, "notes_on_the_results": {"notes": ["The zone's boundary is listed only where a wave doubles the cell. The softest mode there has 95% of its kinetic energy on Sr. Sr moves furthest.", "The spectrum has no gap wider than 6 cm⁻¹."]}, "run_times": {"this_property": ["r²SCAN single point, 5 runs (7 atoms, 256 k-points): 4 to 16 s each on 4 vCPUs (AMD EPYC), summing to 63 s.", "r²SCAN single point, 25 runs: from 8 s (14 atoms, 128 k-points) to 46 s (28 atoms, 64 k-points) on 16 vCPUs, summing to 12 min.", "r²SCAN DFPT permittivity and Born charges with their ground state (7 atoms, 108 k-points, further k-points of its own for the field's response): 15 s on 4 vCPUs (AMD EPYC).", "phonopy, phonon spectrum and thermal properties from given force constants (7 atoms): 2 s on 4 vCPUs (Intel Xeon).", "phonopy, phonon density of states from given force constants (7 atoms): 3 s on 4 vCPUs (Intel Xeon).", "phonopy, phonon dispersion from given force constants (7 atoms): 2 s on 4 vCPUs (Intel Xeon).", "Together these used 3.3 vCPU-hours."]}}